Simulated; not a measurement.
{"material": "P2/c YTaO₄(001) on Cmc2₁ Zn₂PN₃(100)", "family": "junctions of semiconductors and insulators", "design": {"substrate": "Zn2PN3", "film": "YTaO4", "fit": 1}, "method": "One abrupt interface between two stoichiometric slabs in vacuum, at 0 K, with the film strained to the substrate. Indices are on the axes of each space group's standard setting. Each crystal was relaxed beforehand in r²SCAN+rVV10 in VASP. The learned potential PET-MAD ranked its faces and endings, and with D3 chose the arrangement, and but for magnetic metals and some other magnets set the film's thinning and inner displacements and each slab's far face, which DFT holds as they are. r²SCAN+rVV10 in our DFT code (PAW, 480 eV, dipole correction) relaxed up to 6 Å on each side of the interface, and the same atoms of each slab alone, for up to three pairs of endings. The values are those of the pair with the highest work of separation less the cost of its two cuts, which is the potential's less what the bare slabs gain in DFT. Band edges are those of the unstrained bulk crystals in HSE06, plus any spin–orbit shift from r²SCAN in VASP, lined up by the atoms' potentials in each slab's middle, and followed to the interface along any field there.", "check_against_measurements": {"summary": "The valence offsets were compared with published measurements on 103 pairs, whatever face was measured, and the conduction offsets on 40, many of them derived from measured gaps. They were 0.91 and 0.93 eV off (root mean square). Half of the valence offsets were within 0.38 eV, but 19 missed by over 1 eV, and the worst by 3.9 eV. Sorted afterwards, those with a face that is said to be made neutral by a partly filled plane, or with a warning of a field, did no better than predicting no change, and those with a gap of over 6 eV were about 1.2 eV off. The work and the dipole are unchecked. About a fifth of the library was added after this comparison: most of its magnets, ordered alloys and semimetals, every crystal of over 24 atoms, and those with Pr, Nd or a noble gas.", "properties": {"valence offset": {"bar": "missed, with a mean error in a change of 0.92 eV, against a bar of 0.35 and 1.76 for predicting no change", "least_change_taken_as_resolved": "0.95 eV"}, "conduction offset": {"bar": "missed, with a mean error in a change of 0.70 eV, against a bar of 0.35 and 1.42 for predicting no change", "least_change_taken_as_resolved": "0.95 eV"}}}, "warnings": ["Nothing tests how far the two crystals would react in time, or whether this interface could be grown. Other faces, endings or oxygen contents can give very different values."], "caution": "Some of these results are doubtful; see the notes after them.", "substrate": {"formula": "Zn2PN3", "space_group": "Cmc2_1", "lattice_lengths_A": [9.309, 5.438, 4.92], "face": "(100)", "cells_in_the_ending": 1, "outer_planes_before_relaxing": "Zn₂N₂, P₂N₂ at 1.5 Å, Zn₂N₂ at 3.0 Å", "on_the_relaxed_bare_face": "each element's outermost atom lies at a depth of 0.0 Å for N, 0.1 Å for Zn and 1.3 Å for P", "hse06_gap_eV": 4.21, "r2scan_rvv10_gap_without_spin_orbit_coupling_eV": 3.13, "spin_orbit_coupling_included": true, "bare_ionisation_energy_eV": 6.09, "bare_electron_affinity_eV": 1.88}, "film": {"formula": "YTaO4", "space_group": "P2/c", "lattice_lengths_A": [5.108, 5.432, 5.293], "face": "(001)", "cells_in_the_ending": 1, "outer_planes_before_relaxing": "O, O at 0.5 Å, YTa at 1.3 Å, O at 2.1 Å (the cut goes through a plane of O₂, and leaves it partly filled, with O)", "on_the_relaxed_bare_face": "each element's outermost atom lies at a depth of 0.0 Å for O, 1.0 Å for Ta and 1.0 Å for Y", "note": "The lattice lengths are the unstrained crystal's, and the bare levels the strained film's.", "hse06_gap_eV": 5.63, "r2scan_rvv10_gap_without_spin_orbit_coupling_eV": 4.56, "spin_orbit_coupling_included": true, "bare_ionisation_energy_eV": 8.58, "bare_electron_affinity_eV": 2.95}, "fit": "1 cell of YTaO₄(001) on 1 of Zn₂PN₃(100), with [100] along [001], in 26.8 Å² and 90 atoms; the film is strained by +0.1% and −3.7% in the plane and +1.7% along its normal", "values": {"valence_offset_eV": -1.22, "conduction_offset_eV": 0.2, "work_of_separation_J_per_m2": 1.86, "shortest_distance_across_A": 1.93, "interface_dipole_eV": 1.27, "alignment": "straddling (type I), with the lower conduction edge in Zn₂PN₃ and the higher valence edge in Zn₂PN₃"}, "standard_errors": {}, "definitions": {"valence_offset_eV": "The film's valence edge less the substrate's.", "conduction_offset_eV": "The film's conduction edge less the substrate's.", "work_of_separation_J_per_m2": "The energy to part the interface into two relaxed slabs, with the film still strained.", "shortest_distance_across_A": "The shortest distance between an atom of the substrate and one of the film.", "interface_dipole_eV": "How far joining raises the film's levels against the substrate's, from where a common vacuum level puts them."}, "search": ["the learned potential PET-MAD, with D3's dispersion, relaxed 32 placings, and has a work of separation of 1.81 J/m² for this one", "Zn₂PN₃ ends, before relaxing and in one cell of its face, in Zn₂N₂, P₂N₂ at 1.5 Å, Zn₂N₂ at 3.0 Å", "YTaO₄ ends, before relaxing and in one cell of its face, in O, O at 0.5 Å, YTa at 1.3 Å, O at 2.1 Å (the cut goes through a plane of O₂, and leaves it partly filled, with O)"], "other_endings": [], "bonding": "shortest distance across 1.93 Å (O–Zn, the film's atom first); contacts within 1.17 times their covalent radii and 0.7 Å of both atoms' shortest: O–Zn 7.5 per nm² at 1.93 Å, Ta–N 3.7 per nm² at 2.43 Å, Y–N 3.7 per nm² at 2.52 Å", "structure": {"cell_A": [[4.92, 0.0, 0.0], [0.0, 5.438, 0.0], [0.0, 0.0, 50.4]], "symbols": "Zn Zn N N P P N N N N Zn Zn Zn Zn N N P P N N N N Zn Zn Zn Zn N N P P N N N N Zn Zn Zn Zn N N P P N N N N Zn Zn O O Y Ta O O O O Y Ta O O O O Y Ta O O O O Y Ta O O O O Y Ta O O O O Y Ta O O O O Y Ta O O", "substrate_atoms": 48, "positions_from_the_learned_potential_A": [[2.55, 3.49, 7.18], [0.09, 1.95, 7.17], [4.45, 3.79, 7.09], [1.99, 1.64, 7.09], [2.39, 0.88, 8.44], [4.85, 4.56, 8.44], [4.11, 0.65, 8.46], [1.65, 4.79, 8.46], [2.0, 1.65, 9.82], [4.46, 3.79, 9.82], [0.0, 1.85, 10.04], [2.47, 3.58, 10.04], [2.46, 0.87, 11.59], [4.92, 4.57, 11.59], [4.45, 1.07, 11.79], [1.99, 4.37, 11.79], [2.4, 3.59, 13.14], [4.86, 1.85, 13.14], [4.1, 3.36, 13.14], [1.64, 2.08, 13.14], [1.99, 4.37, 14.48], [4.45, 1.07, 14.48], [4.92, 4.57, 14.67], [2.46, 0.87, 14.67], [2.46, 3.58, 16.26], [4.92, 1.85, 16.26], [4.45, 3.79, 16.45], [1.99, 1.65, 16.45], [2.4, 0.87, 17.79], [4.86, 4.57, 17.79], [4.1, 0.64, 17.79], [1.64, 4.79, 17.79], [1.99, 1.66, 19.13], [4.44, 3.77, 19.13], [4.91, 1.85, 19.33], [2.45, 3.59, 19.35], [2.47, 0.87, 20.88], [4.91, 4.56, 20.88], [4.45, 1.05, 21.1], [1.98, 4.39, 21.14], [2.39, 3.57, 22.47], [4.87, 1.83, 22.45], [4.1, 3.35, 22.41], [1.65, 2.06, 22.38], [1.98, 4.3, 23.86], [4.5, 1.08, 23.81], [0.03, 4.56, 23.78], [2.53, 0.79, 23.81], [0.05, 2.45, 43.31], [3.02, 4.89, 43.2], [1.61, 1.05, 42.25], [4.07, 3.69, 42.29], [0.44, 4.8, 41.49], [2.8, 2.74, 41.19], [0.3, 2.17, 40.67], [2.79, 0.14, 40.46], [1.45, 3.89, 39.59], [3.92, 1.34, 39.57], [0.11, 0.12, 38.73], [2.61, 2.14, 38.36], [0.03, 2.76, 38.11], [2.51, 4.74, 37.73], [1.19, 1.02, 36.9], [3.65, 3.54, 36.91], [4.8, 4.73, 36.08], [2.35, 2.82, 35.62], [4.66, 2.12, 35.51], [2.22, 0.2, 35.06], [0.9, 3.92, 34.23], [3.36, 1.4, 34.23], [4.51, 0.2, 33.4], [2.06, 2.12, 32.95], [4.38, 2.82, 32.84], [1.93, 4.74, 32.39], [0.61, 1.02, 31.56], [3.07, 3.54, 31.56], [4.22, 4.73, 30.73], [1.77, 2.77, 30.32], [4.11, 2.14, 30.12], [1.67, 0.15, 29.68], [0.34, 3.91, 28.87], [2.79, 1.4, 28.89], [3.94, 0.16, 28.05], [1.44, 2.22, 27.76], [3.82, 2.71, 27.41], [1.45, 4.75, 26.89], [0.11, 1.0, 26.27], [2.59, 3.5, 26.12], [4.09, 4.43, 25.51], [2.04, 1.86, 25.34]], "relaxed_positions_A": [[2.55, 3.49, 7.18], [0.09, 1.95, 7.17], [4.45, 3.79, 7.09], [1.99, 1.64, 7.09], [2.39, 0.88, 8.44], [4.85, 4.56, 8.44], [4.11, 0.65, 8.46], [1.65, 4.79, 8.46], [2.0, 1.65, 9.82], [4.46, 3.79, 9.82], [0.0, 1.85, 10.04], [2.47, 3.58, 10.04], [2.46, 0.87, 11.59], [4.92, 4.57, 11.59], [4.45, 1.07, 11.79], [1.99, 4.37, 11.79], [2.4, 3.59, 13.14], [4.86, 1.85, 13.14], [4.1, 3.36, 13.14], [1.64, 2.08, 13.14], [1.99, 4.37, 14.48], [4.45, 1.07, 14.48], [4.92, 4.57, 14.67], [2.46, 0.87, 14.67], [2.46, 3.58, 16.26], [4.92, 1.85, 16.26], [4.45, 3.79, 16.45], [1.99, 1.65, 16.45], [2.4, 0.87, 17.79], [4.86, 4.57, 17.79], [4.1, 0.64, 17.79], [1.64, 4.79, 17.79], [1.99, 1.66, 19.13], [4.44, 3.78, 19.14], [4.92, 1.85, 19.33], [2.45, 3.59, 19.35], [2.47, 0.86, 20.89], [4.92, 4.57, 20.89], [4.45, 1.05, 21.09], [1.99, 4.38, 21.15], [2.4, 3.56, 22.48], [4.88, 1.83, 22.45], [4.1, 3.34, 22.42], [1.65, 2.06, 22.39], [1.99, 4.29, 23.88], [4.51, 1.07, 23.81], [0.04, 4.55, 23.79], [2.54, 0.78, 23.82], [0.05, 2.46, 43.31], [3.02, 4.9, 43.19], [1.61, 1.06, 42.24], [4.08, 3.7, 42.28], [0.45, 4.82, 41.48], [2.8, 2.75, 41.18], [0.3, 2.18, 40.66], [2.8, 0.15, 40.45], [1.45, 3.9, 39.59], [3.92, 1.35, 39.56], [0.11, 0.13, 38.72], [2.61, 2.15, 38.36], [0.04, 2.77, 38.11], [2.51, 4.75, 37.73], [1.2, 1.03, 36.9], [3.66, 3.55, 36.9], [4.8, 4.74, 36.07], [2.35, 2.83, 35.62], [4.67, 2.13, 35.51], [2.22, 0.21, 35.05], [0.91, 3.93, 34.22], [3.36, 1.41, 34.22], [4.51, 0.22, 33.4], [2.06, 2.13, 32.94], [4.38, 2.83, 32.83], [1.93, 4.75, 32.38], [0.62, 1.03, 31.55], [3.08, 3.55, 31.55], [4.22, 4.74, 30.72], [1.77, 2.79, 30.32], [4.1, 2.15, 30.13], [1.67, 0.16, 29.69], [0.34, 3.92, 28.86], [2.79, 1.42, 28.89], [3.93, 0.17, 28.05], [1.42, 2.21, 27.76], [3.8, 2.72, 27.42], [1.44, 4.75, 26.9], [0.11, 1.01, 26.28], [2.58, 3.51, 26.1], [4.1, 4.42, 25.52], [2.05, 1.85, 25.35]], "largest_force_eV_per_A": 0.017}, "notes_on_the_results": {"warnings": ["YTaO₄'s bare levels, and so the dipole, are those of its partly filled plane, and may be far from a real surface's. So may the line-up, where the crystals hardly bond.", "The joined cell has rearranged, moving an atom of O in YTaO₄ by 1.4 Å, and another search could end elsewhere."]}, "run_times": ["structure search with the learned potential PET-MAD and D3 (90 atoms): 271 s on 16 vCPUs (AMD EPYC).", "r²SCAN+rVV10 potentials and edges of a bulk crystal in our DFT code, 2 runs (12 atoms): 4 to 5 s each on 16 vCPUs (AMD EPYC).", "HSE06 band edges of a bulk crystal in our DFT code, 2 runs (12 atoms): 9 to 12 s each on 16 vCPUs (AMD EPYC).", "r²SCAN+rVV10 relaxation of a slab in our DFT code, 3 runs (42 to 90 atoms): 48 to 211 s each on 16 vCPUs (Intel Xeon).", "r²SCAN+rVV10 single point of a slab in our DFT code, 3 runs (42 to 90 atoms): 18 to 71 s each on 16 vCPUs (AMD EPYC, Intel Xeon)."]}